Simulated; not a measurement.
{"material": "Fm-3m Co(110) on Fd-3m Mg₂GeO₄(110)", "family": "metals on semiconductors and insulators", "design": {"substrate": "Mg2GeO4", "film": "Co Fm-3m", "fit": 1}, "method": "One abrupt interface between two stoichiometric slabs in vacuum, at 0 K, with the film strained to the substrate. Indices are on the axes of each space group's standard setting. Each crystal was relaxed beforehand in r²SCAN+rVV10 in VASP. The learned potential PET-MAD ranked its faces and endings, and with D3 chose the arrangement, and but for magnetic metals and some other magnets set the film's thinning and inner displacements and each slab's far face, which DFT holds as they are. r²SCAN+rVV10 in our DFT code (PAW, 480 eV, dipole correction) relaxed up to 6 Å on each side of the interface, and the same atoms of each slab alone, for up to three pairs of endings. The values are those of the pair with the highest work of separation less the cost of its two cuts, which is the potential's less what the bare slabs gain in DFT. Band edges are those of the unstrained bulk crystals in HSE06, plus any spin–orbit shift from r²SCAN in VASP, lined up by the atoms' potentials in each slab's middle, and followed to the interface along any field there.", "check_against_measurements": {"summary": "The barriers were compared with published measurements on 249 pairs, whatever face was measured and with a pair's two barriers related by its measured gap, and were 0.45 eV off for electrons and 0.53 for holes (root mean square), with the largest misses on wide gaps. Their differences between two substrates under one metal beat predicting none, though for electrons only narrowly without the gaps of over 5 eV, but those between two metals on one substrate didn't: they were 0.44 eV off against 0.38, though 70% of those measured at 0.2 eV or more had the right sign. The works were compared with those of 62 pairs, mostly from liquid drops on ceramics or glass and then raised by 28% (the median by which the solid metals' calculated surface energies exceed their liquids' measured surface tensions), and were 0.76 J/m² too high on average, most of all on nitrides, SiC and diamond, and their differences were worse than predicting none (1.04 against 0.54 J/m²). The dipole is unchecked. Where two metals' barriers were calculated to differ by 0.65 eV or more, the measured difference was typically a third of that, so a ranking of metals is the calculation's, and may not hold in real contacts. The 25 electron barriers that were calculated at 0.6 eV or less, with 1.5 eV or more for holes, were 0.5 eV too low on average. About a fifth of the library was added after this comparison: most of its magnets, ordered alloys and semimetals, every crystal of over 24 atoms, and those with Pr, Nd or a noble gas. Eleven electron barriers with those metals, seven of them Cr's, were then 0.77 eV off, or 0.43 without Cr on BN, which was 2.2 eV too low. Three more were stopped unfinished.", "properties": {"electron barrier": {"bar": "missed, with an error in a change of substrate of 0.63 eV, against a bar of 0.40 and 1.31 for predicting no change", "least_change_taken_as_resolved": "0.65 eV"}, "hole barrier": {"bar": "missed, with an error in a change of substrate of 0.80 eV, against a bar of 0.40 and 1.71 for predicting no change", "least_change_taken_as_resolved": "0.8 eV"}}, "failed": {"a barrier's change between two metals on one substrate": "an error of 0.44 eV, against a bar of 0.40 and 0.38 for predicting no change", "work of separation": "an error in a change of 1.04 J/m², against a bar of 0.45 and 0.54 for predicting no change"}}, "known_limit": "Against measurements of liquid metals on crystals with a gap, this method's works of separation did worse than predicting no change. They are those of ideal, clean faces, and can be many times the measured ones, above all on diamond, SiC and nitrides. Our DFT code often warns that a k-mesh, which is shifted off Γ, lacks the crystal's symmetry. For 107 bulk crystals with that warning, the HSE06 gaps were within 0.1 eV of VASP's. Its effect on the slabs is untested.", "warnings": ["Nothing tests how far the two crystals would react in time, or whether this interface could be grown. Other faces, endings or oxygen contents can give very different values."], "caution": "Some of these results are doubtful; see the notes after them.", "substrate": {"formula": "Mg2GeO4", "space_group": "Fd-3m", "lattice_lengths_A": [8.221, 8.221, 8.221], "face": "(110)", "cells_in_the_ending": 1, "outer_planes_before_relaxing": "MgO₂, Mg₂Ge₂O₄ at 1.5 Å, Mg₂O₄ at 2.9 Å (the cut goes through a plane of Mg₂O₄, and leaves it partly filled, with MgO₂)", "on_the_relaxed_bare_face": "each element's outermost atom lies at a depth of 0.0 Å for Mg, 0.0 Å for O and 1.4 Å for Ge", "hse06_gap_eV": 5.25, "r2scan_rvv10_gap_without_spin_orbit_coupling_eV": 4.12, "spin_orbit_coupling_included": true, "bare_ionisation_energy_eV": 8.78, "bare_electron_affinity_eV": 3.53}, "film": {"formula": "Co", "space_group": "Fm-3m", "lattice_lengths_A": [3.502, 3.502, 3.502], "face": "(110)", "cells_in_the_ending": 1, "outer_planes_before_relaxing": "Co, Co at 1.2 Å, Co at 2.5 Å", "note": "The lattice lengths are the unstrained crystal's, and the bare levels the strained film's.", "bare_work_function_eV": 4.71}, "fit": "6 cells of Co(110) on 1 of Mg₂GeO₄(110), with [1-1-1] along [1-10], in 47.8 Å² and 158 atoms; the film is strained by −4.2% and −4.2% in the plane and +4.6% along its normal", "values": {"electron_barrier_eV": 1.79, "hole_barrier_eV": 3.45, "work_of_separation_J_per_m2": 2.4, "shortest_distance_across_A": 1.89, "interface_dipole_eV": -0.61}, "standard_errors": {}, "definitions": {"electron_barrier_eV": "The substrate's conduction edge less the Fermi level.", "hole_barrier_eV": "The Fermi level less the substrate's valence edge.", "work_of_separation_J_per_m2": "The energy to part the interface into two relaxed slabs, with the film still strained.", "shortest_distance_across_A": "The shortest distance between an atom of the substrate and one of the film.", "interface_dipole_eV": "How far joining raises the film's levels against the substrate's, from where a common vacuum level puts them."}, "search": ["the learned potential PET-MAD, with D3's dispersion, relaxed 32 placings of 2 pairs of endings, and has a work of separation of 2.25 J/m² for this one", "Mg₂GeO₄ ends, before relaxing and in one cell of its face, in MgO₂, Mg₂Ge₂O₄ at 1.5 Å, Mg₂O₄ at 2.9 Å (the cut goes through a plane of Mg₂O₄, and leaves it partly filled, with MgO₂)", "the potential has no spin, and was given Ni in place of Co", "in the search, ferromagnetic Co kept its bulk's structure throughout"], "other_endings": ["in the same DFT with Mg₂GeO₄ ending in another arrangement of the same planes, which ranks 0.54 J/m² behind: electron barrier 0.81 eV, hole barrier 4.44 eV, dipole +1.25 eV and work of separation 1.83 J/m², with a bare ionisation energy of 7.90 eV for Mg₂GeO₄ and Co–O nearest across (its joined cell's furthest atom, of O, moved 0.70 Å; less sure, for a rearranged bare slab and an unsettled relaxation)"], "bonding": "shortest distance across 1.89 Å (Co–O, the film's atom first); contacts within 1.17 times their covalent radii and 0.7 Å of both atoms' shortest: Co–O 8.4 per nm² at 1.89–2.00 Å, Co–Mg 6.3 per nm² at 2.53–3.06 Å, Co–Ge 2.1 per nm² at 2.61 Å", "structure": {"cell_A": [[5.813, 0.0, 0.0], [0.0, 8.221, 0.0], [0.0, 0.0, 48.0]], "symbols": "O Mg O Mg Mg Ge Ge O O O O O O Mg Mg O O Mg Mg Ge Ge O O O O O O Mg Mg O O Mg Mg Ge Ge O O O O O O Mg Mg O O Mg Mg Ge Ge O O O O O O Mg Mg O O Mg Mg Ge Ge O O O O O O Mg Mg O O Mg Mg Ge Ge O O O O O O Mg Mg O O Mg Mg Ge Ge O O O O O Mg O Co Co Co Co Co Co Co Co Co Co Co Co Co Co Co Co Co Co Co Co Co Co Co Co Co Co Co Co Co Co Co Co Co Co Co Co Co Co Co Co Co Co Co Co Co Co Co Co Co Co Co Co Co Co Co Co Co Co Co Co", "substrate_atoms": 98, "positions_from_the_learned_potential_A": [[2.91, 1.04, 7.31], [2.9, 7.4, 7.34], [2.9, 5.51, 7.4], [1.59, 5.01, 8.72], [4.22, 5.01, 8.71], [0.0, 8.01, 9.19], [2.9, 2.06, 8.7], [4.33, 3.07, 8.8], [4.4, 7.19, 8.72], [1.48, 3.07, 8.8], [1.41, 7.19, 8.72], [2.91, 5.16, 10.27], [5.81, 5.19, 10.12], [5.81, 3.1, 10.09], [2.91, 7.17, 10.23], [2.91, 0.98, 10.23], [5.81, 1.07, 10.3], [4.32, 1.07, 11.7], [1.49, 1.07, 11.7], [2.91, 4.1, 11.68], [5.81, 6.11, 11.66], [1.42, 7.19, 11.64], [1.44, 3.1, 11.69], [4.39, 7.2, 11.64], [4.37, 3.1, 11.69], [0.0, 1.03, 13.13], [2.91, 1.03, 13.13], [2.91, 7.19, 13.13], [5.81, 3.08, 13.13], [5.81, 5.14, 13.14], [2.91, 5.14, 13.14], [1.45, 5.14, 14.59], [4.36, 5.14, 14.59], [0.0, 0.0, 14.59], [2.91, 2.06, 14.59], [4.36, 3.08, 14.59], [4.36, 7.19, 14.59], [1.45, 3.08, 14.59], [1.46, 7.19, 14.59], [2.91, 5.14, 16.04], [5.81, 5.14, 16.04], [5.81, 3.08, 16.04], [2.91, 7.19, 16.04], [2.91, 1.03, 16.04], [5.81, 1.03, 16.04], [4.36, 1.03, 17.49], [1.45, 1.03, 17.49], [2.91, 4.11, 17.49], [0.0, 6.17, 17.49], [1.46, 7.2, 17.49], [1.45, 3.08, 17.49], [4.36, 7.2, 17.49], [4.36, 3.08, 17.49], [5.81, 1.03, 18.94], [2.91, 1.03, 18.94], [2.91, 7.19, 18.95], [0.0, 3.08, 18.95], [0.0, 5.14, 18.95], [2.91, 5.14, 18.95], [1.45, 5.14, 20.4], [4.36, 5.14, 20.4], [0.0, 0.0, 20.4], [2.91, 2.06, 20.4], [4.36, 3.08, 20.4], [4.36, 7.19, 20.4], [1.45, 3.08, 20.4], [1.46, 7.19, 20.4], [2.91, 5.14, 21.85], [0.0, 5.14, 21.85], [0.0, 3.08, 21.85], [2.91, 7.19, 21.85], [2.91, 1.03, 21.86], [0.0, 1.03, 21.86], [4.38, 1.02, 23.34], [1.43, 1.02, 23.34], [2.91, 4.07, 23.26], [0.0, 6.16, 23.31], [1.45, 7.19, 23.27], [1.45, 3.07, 23.32], [4.37, 7.19, 23.27], [4.37, 3.07, 23.32], [5.81, 1.02, 24.86], [2.9, 1.04, 24.76], [2.91, 7.18, 24.67], [0.01, 3.03, 24.89], [0.0, 5.13, 24.77], [2.91, 5.14, 24.68], [1.52, 5.13, 26.11], [4.31, 5.14, 26.11], [0.0, 8.21, 26.42], [2.91, 2.23, 26.1], [4.36, 3.19, 26.24], [4.37, 7.14, 26.11], [1.46, 3.18, 26.26], [1.43, 7.13, 26.1], [2.93, 5.45, 27.59], [2.88, 7.49, 27.33], [3.05, 1.22, 27.57], [3.89, 0.05, 40.69], [1.95, 0.73, 39.39], [3.89, 0.05, 38.1], [1.95, 0.73, 36.8], [3.89, 0.05, 35.51], [1.95, 0.73, 34.21], [3.89, 0.05, 32.92], [1.95, 0.73, 31.62], [3.89, 0.05, 30.33], [1.95, 0.73, 29.03], [3.89, 4.16, 40.69], [1.95, 4.84, 39.39], [3.89, 4.16, 38.1], [1.95, 4.84, 36.8], [3.89, 4.16, 35.51], [1.95, 4.84, 34.21], [3.89, 4.16, 32.92], [1.95, 4.84, 31.62], [3.89, 4.16, 30.33], [1.95, 4.84, 29.03], [0.01, 1.42, 40.69], [3.89, 2.1, 39.39], [0.01, 1.42, 38.1], [3.89, 2.1, 36.8], [0.01, 1.42, 35.51], [3.89, 2.1, 34.21], [0.01, 1.42, 32.92], [3.89, 2.1, 31.62], [0.01, 1.42, 30.33], [3.89, 2.1, 29.03], [0.01, 5.53, 40.69], [3.89, 6.21, 39.39], [0.01, 5.53, 38.1], [3.89, 6.21, 36.8], [0.01, 5.53, 35.51], [3.89, 6.21, 34.21], [0.01, 5.53, 32.92], [3.89, 6.21, 31.62], [0.01, 5.53, 30.33], [3.89, 6.21, 29.03], [1.95, 2.79, 40.69], [0.01, 3.47, 39.39], [1.95, 2.79, 38.1], [0.01, 3.47, 36.8], [1.95, 2.79, 35.51], [0.01, 3.47, 34.21], [1.95, 2.79, 32.92], [0.01, 3.47, 31.62], [1.95, 2.79, 30.33], [0.01, 3.47, 29.03], [1.95, 6.9, 40.69], [0.01, 7.58, 39.39], [1.95, 6.9, 38.1], [0.01, 7.58, 36.8], [1.95, 6.9, 35.51], [0.01, 7.58, 34.21], [1.95, 6.9, 32.92], [0.01, 7.58, 31.62], [1.95, 6.9, 30.33], [0.01, 7.58, 29.03]], "relaxed_positions_A": [[2.91, 1.04, 7.31], [2.9, 7.4, 7.34], [2.9, 5.51, 7.4], [1.59, 5.01, 8.72], [4.22, 5.01, 8.71], [0.0, 8.01, 9.19], [2.9, 2.06, 8.7], [4.33, 3.07, 8.8], [4.4, 7.19, 8.72], [1.48, 3.07, 8.8], [1.41, 7.19, 8.72], [2.91, 5.16, 10.27], [5.81, 5.19, 10.12], [5.81, 3.1, 10.09], [2.91, 7.17, 10.23], [2.91, 0.98, 10.23], [5.81, 1.07, 10.3], [4.32, 1.07, 11.7], [1.49, 1.07, 11.7], [2.91, 4.1, 11.68], [5.81, 6.11, 11.66], [1.42, 7.19, 11.64], [1.44, 3.1, 11.69], [4.39, 7.2, 11.64], [4.37, 3.1, 11.69], [0.0, 1.03, 13.13], [2.91, 1.03, 13.13], [2.91, 7.19, 13.13], [5.81, 3.08, 13.13], [5.81, 5.14, 13.14], [2.91, 5.14, 13.14], [1.45, 5.14, 14.59], [4.36, 5.14, 14.59], [0.0, 0.0, 14.59], [2.91, 2.06, 14.59], [4.36, 3.08, 14.59], [4.36, 7.19, 14.59], [1.45, 3.08, 14.59], [1.46, 7.19, 14.59], [2.91, 5.14, 16.04], [5.81, 5.14, 16.04], [5.81, 3.08, 16.04], [2.91, 7.19, 16.04], [2.91, 1.03, 16.04], [5.81, 1.03, 16.04], [4.36, 1.03, 17.49], [1.45, 1.03, 17.49], [2.91, 4.11, 17.49], [0.0, 6.17, 17.49], [1.46, 7.2, 17.49], [1.45, 3.08, 17.49], [4.36, 7.2, 17.49], [4.36, 3.08, 17.49], [5.81, 1.03, 18.94], [2.91, 1.03, 18.94], [2.91, 7.19, 18.95], [0.0, 3.08, 18.95], [0.0, 5.14, 18.95], [2.91, 5.14, 18.95], [1.45, 5.14, 20.4], [4.36, 5.14, 20.4], [0.0, 0.0, 20.4], [2.91, 2.06, 20.4], [4.36, 3.08, 20.4], [4.36, 7.19, 20.4], [1.45, 3.08, 20.4], [1.46, 7.19, 20.4], [2.91, 5.14, 21.85], [0.0, 5.14, 21.85], [0.0, 3.08, 21.85], [2.91, 7.19, 21.85], [2.91, 1.03, 21.86], [0.0, 1.03, 21.86], [4.38, 1.02, 23.33], [1.43, 1.03, 23.33], [2.91, 4.08, 23.27], [-0.0, 6.16, 23.31], [1.45, 7.19, 23.29], [1.44, 3.08, 23.33], [4.37, 7.19, 23.28], [4.37, 3.08, 23.33], [5.82, 1.02, 24.84], [2.9, 1.05, 24.75], [2.91, 7.18, 24.69], [-0.01, 3.04, 24.89], [0.01, 5.13, 24.78], [2.92, 5.13, 24.7], [1.53, 5.14, 26.12], [4.31, 5.14, 26.13], [0.01, 8.23, 26.39], [2.88, 2.22, 26.09], [4.35, 3.16, 26.3], [4.37, 7.15, 26.11], [1.45, 3.19, 26.26], [1.46, 7.14, 26.14], [2.97, 5.44, 27.63], [2.92, 7.46, 27.42], [2.92, 1.2, 27.56], [3.89, 0.04, 40.65], [1.96, 0.73, 39.36], [3.89, 0.04, 38.06], [1.96, 0.73, 36.77], [3.89, 0.04, 35.47], [1.96, 0.72, 34.2], [3.89, 0.02, 32.92], [1.93, 0.74, 31.63], [3.86, 0.0, 30.3], [1.75, 0.91, 29.11], [3.89, 4.15, 40.65], [1.96, 4.84, 39.36], [3.89, 4.15, 38.06], [1.96, 4.84, 36.77], [3.89, 4.15, 35.47], [1.95, 4.85, 34.19], [3.89, 4.15, 32.92], [1.99, 4.86, 31.62], [3.99, 4.02, 30.4], [2.02, 4.78, 29.13], [0.02, 1.41, 40.65], [3.89, 2.1, 39.36], [0.02, 1.41, 38.06], [3.89, 2.1, 36.77], [0.02, 1.41, 35.47], [3.9, 2.09, 34.2], [0.02, 1.4, 32.95], [3.88, 2.06, 31.69], [-0.07, 1.47, 30.4], [3.91, 2.08, 29.01], [0.02, 5.52, 40.65], [3.89, 6.21, 39.36], [0.02, 5.52, 38.06], [3.89, 6.21, 36.77], [0.02, 5.52, 35.47], [3.89, 6.2, 34.19], [0.01, 5.54, 32.9], [3.89, 6.19, 31.6], [0.09, 5.49, 30.29], [4.02, 6.07, 29.22], [1.96, 2.78, 40.65], [0.02, 3.47, 39.36], [1.96, 2.78, 38.06], [0.02, 3.47, 36.77], [1.96, 2.78, 35.47], [0.02, 3.47, 34.21], [1.96, 2.79, 32.95], [0.05, 3.47, 31.72], [1.97, 2.82, 30.41], [0.1, 3.43, 29.06], [1.96, 6.89, 40.65], [0.02, 7.58, 39.36], [1.96, 6.89, 38.06], [0.02, 7.58, 36.77], [1.96, 6.89, 35.47], [0.02, 7.57, 34.2], [1.95, 6.9, 32.88], [-0.01, 7.58, 31.59], [1.91, 6.97, 30.27], [-0.1, 7.74, 28.96]], "largest_force_eV_per_A": 0.062}, "notes_on_the_results": {"warnings": ["Mg₂GeO₄'s bare levels, and so the dipole, are those of its partly filled plane, and may be far from a real surface's. So may the line-up, where the crystals hardly bond."]}, "run_times": ["structure search with the learned potential PET-MAD and D3 (158 atoms): 497 s on 16 vCPUs (AMD EPYC).", "r²SCAN+rVV10 potentials and edges of a bulk crystal in our DFT code (14 atoms): 4 s on 16 vCPUs (AMD EPYC).", "HSE06 band edges of a bulk crystal in our DFT code (14 atoms): 12 s on 16 vCPUs (AMD EPYC).", "r²SCAN+rVV10 relaxation of a slab in our DFT code, 8 runs (60 to 158 atoms): 66 to 4,479 s each on 16 vCPUs (AMD EPYC, Intel Xeon).", "r²SCAN+rVV10 single point of a slab in our DFT code, 2 runs (158 atoms): 1,351 to 1,388 s each on 60 vCPUs (AMD EPYC).", "r²SCAN+rVV10 single point of a slab in our DFT code, 3 runs (60 to 98 atoms): 112 to 162 s each on 16 vCPUs (AMD EPYC, Intel Xeon)."]}